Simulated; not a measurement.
{"series": "Core-level shifts of Ga in rutile SnO₂", "what_changes": "its site, its partner and the charge", "about": "These values are gathered from the members' own records, and the series may have further members that aren't given here. A pair of members is compared in the methods that have both. The methods disagree on it if two put it in opposite orders, each by more than any stated margin, and it's otherwise too close to tell if one is within that margin. Signs are counted likewise. A percentage is null where the mean size is within the margin. Agreement between methods doesn't show that they're right.", "quantities": [{"quantity": "its Ga 2p shift, against the line of Ga_Sn(-1) in the same crystal, in eV", "methods_and_checks": ["Each is a ΔSCF shift in VASP, with a whole core hole, on r²SCAN's structure in a cell of 120 sites, and is positive for a higher binding energy. A small v is a vacancy. This method missed its lab check: r²SCAN's shifts of hosts' atoms were a mean 56% off those measured for the same bonds at surfaces, at interfaces and in films, mostly too large at charged defects and too small at neutral ones, and its shifts of guests were 89% off. That of Si–H in silicon had the wrong sign, and no metal's line was checked."], "members": [{"member": "F_O–Ga_Sn(0)", "note": "The Ga has 5 O at 1.91 to 2.00 Å and 1 F at 2.29 Å.", "r²SCAN": 0.71, "HSE06": 0.72, "PBEsol": 0.67}, {"member": "Ga_Sn–H_i(0)", "note": "The Ga has 6 O at 1.89 to 2.24 Å.", "r²SCAN": 0.55, "HSE06": 0.55, "PBEsol": 0.52}, {"member": "Ga_Sn–Nb_Sn(0)", "note": "The Ga has 6 O at 1.96 to 2.18 Å.", "r²SCAN": 0.77, "HSE06": 0.78, "PBEsol": 0.73}, {"member": "Ga_Sn–Sb_Sn(0)", "note": "The Ga has 6 O at 1.99 to 2.08 Å.", "r²SCAN": 0.54, "HSE06": 0.55, "PBEsol": 0.51}, {"member": "Ga_Sn–Ta_Sn(0)", "note": "The Ga has 6 O at 1.97 to 2.16 Å.", "r²SCAN": 0.74, "HSE06": 0.75, "PBEsol": 0.7}, {"member": "Ga_Sn–v_O(+1)", "note": "The Ga has 5 O at 1.84 to 1.98 Å.", "r²SCAN": 0.91, "HSE06": 0.92, "PBEsol": 0.88}], "agreement": {"margin": 0.1, "all methods": {"on_each_member's_sign": {"agree": 6, "disagree": 0}, "on_each_pair's_order": {"agree": 11, "disagree": 0, "too_close_to_tell": 4}}, "HSE06 against r²SCAN": {"on_each_member's_sign": {"agree": 6, "disagree": 0}, "on_each_pair's_order": {"agree": 11, "disagree": 0, "too_close_to_tell": 4}, "mean_difference": 0.00833, "mean_absolute_difference_as_percent_of_the_mean_size": 1.2, "mean_absolute_difference_in_changes_between_members_as_percent_of_their_mean_size": 2.0}, "PBEsol against r²SCAN": {"on_each_member's_sign": {"agree": 6, "disagree": 0}, "on_each_pair's_order": {"agree": 11, "disagree": 0, "too_close_to_tell": 4}, "mean_difference": -0.035, "mean_absolute_difference_as_percent_of_the_mean_size": 5.0, "mean_absolute_difference_in_changes_between_members_as_percent_of_their_mean_size": 3.5}}}]}